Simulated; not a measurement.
{"formula": "FrAu3", "space_group": "C2/m", "property": "relaxed structure and formation energy", "method": {"name": "r²SCAN", "program": "dft", "known_error": "On alloys and other crystals with few anions or none in our tests, it missed measured formation enthalpies by 0.05 eV per atom and volumes by 1.5% on average."}, "notes": ["The values with spin–orbit coupling rest on a further run, with no atom moved. All the others leave it out.", "The hull is built from a list of measured and predicted phases of these elements, in the same method. Most of those were relaxed by a learned potential and then loosely by DFT, which in a few left the potential's cell as it was.", "The states at the Fermi level are averaged over about 0.1 eV.", "A label such as Au1 counts that element's sites, in the structure's order.", "Rough estimates, from structures that learned potentials relaxed, put some other structures of this formula higher, and DFT didn't calculate them.", "Nearly all the compounds of Fr from which the hull is built are copies of like elements' compounds, so a missing competing phase is likelier than usual.", "Francium has no stable isotope, so this crystal is radioactive."], "structure": {"cell": {"a": 8.192, "b": 4.838, "c": 7.067, "beta": 114.08}, "sites": [["Fr", "2a", 0, 0, 0], ["Au", "2d", 0, 0.5, 0.5], ["Au", "4i", 0.1762, 0, 0.5279]], "relaxed_in": "r²SCAN", "before_relaxation": {"source": "a guess, made by putting other elements into another crystal's structure, with its cell estimated from like compounds, by learned potentials and a fit to DFT's volumes", "space_group": "C2/m", "cell": {"a": 8.262, "b": 4.761, "c": 7.546, "beta": 119.71}, "sites": [["Fr", "2a", 0, 0, 0], ["Au", "2d", 0, 0.5, 0.5], ["Au", "4i", 0.1746, 0, 0.5191]]}}, "values": {"formation_energy_eV_per_atom": -0.239, "energy_above_hull_meV_per_atom": 0, "band_gap_eV": 0.0, "states_at_fermi_level_per_eV_per_atom": 0.31, "unenhanced_sommerfeld_coefficient_mJ_per_K2_per_mol_of_atoms": 0.74, "density_g_per_cm3": 10.57, "volume_Å3_per_atom": 31.96, "magnetic_order": "none", "formation_energy_with_spin_orbit_eV_per_atom": -0.24, "band_gap_with_spin_orbit_eV": 0.0, "states_at_fermi_level_with_spin_orbit_per_eV_per_atom": 0.32, "dimensions_of_bonding": 3, "is_polar": false, "nearest_neighbours_Å": {"Au–Au": 2.74, "Fr–Au": 3.41}, "neighbours": {"Fr": "14 Au (2 at 3.41 and 12 at 4.10 to 4.28 Å, the nearest two 180° apart)", "Au1": "6 Au (2 at 2.74 and 4 at 2.78 Å) and 6 Fr (2 at 4.18 and 4 at 4.28 Å)", "Au2": "6 Au at 2.74 to 2.80 Å and 4 Fr (1 at 3.41, 2 at 4.10 and 1 at 4.14 Å)"}, "lowest_mixture_of_other_formulas": [{"formula": "Fr3Au7", "space_group": "Cmmm", "share_of_atoms": 0.833, "formation_energy_eV_per_atom": -0.268, "structure_is_by_analogy": true}, {"formula": "Au", "share_of_atoms": 0.167}], "energy_above_that_mixture_meV_per_atom": -16}, "notes_on_the_results": {"notes": ["DFT reaches this structure both by itself and after a learned potential has taken the relaxation's first steps. No distortion of lower symmetry was looked for, except any that an order of spins or orbitals brings, so the crystal may be unstable against one.", "The formation energy is relative to bcc Fr (a calculated form, as the solid has never been made) and fcc Au.", "The relaxed crystal is itself among the listed phases, one built by analogy with a form of CsAu₃.", "No lower state came from starting with parallel spins."]}, "run_times": {"relaxation_and_ground_state": ["The learned potential PET-MAD, first guess at the structure, which DFT may not use (4 atoms): 10 s on 4 vCPUs (AMD EPYC).", "r²SCAN single point, 5 runs (4 atoms): from 18 s (300 k-points, light settings) to 59 s (300 k-points, spin-polarised, light settings) on 4 vCPUs (Intel Xeon), summing to 2.6 min.", "r²SCAN relaxation, 3 runs (4 atoms): from 84 s (320 k-points, 11 steps) to 3.5 min (1,728 k-points, 11 steps) on 16 vCPUs (Intel Xeon), summing to 6.5 min.", "r²SCAN relaxation (4 atoms, 120 k-points, 4 steps): 45 s on 4 vCPUs (Intel Xeon).", "r²SCAN single point with band energies (4 atoms, 320 k-points, bands at 478 k-points): 21 s on 16 vCPUs (Intel Xeon).", "r²SCAN single point with density of states (4 atoms, 1,152 k-points): 21 s on 16 vCPUs (Intel Xeon).", "r²SCAN+SOC single point with density of states (4 atoms, 1,152 k-points): 3.8 min on 16 vCPUs (Intel Xeon).", "Together these used 3.1 vCPU-hours."]}}